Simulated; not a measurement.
{"formula": "Ba8As5Te", "space_group": "I-4", "property": "orbital make-up of the electronic states", "method": {"name": "r²SCAN+rVV10, with Löwdin's projections of the states", "program": "our DFT code", "known_error": "In our tests on 61 crystals, our DFT code and VASP agreed within 0.05 eV on a centre and 1 point on a share nine times in ten, but another choice of orbitals often changes a share by 10 to 60% of itself, and typically moves a centre by 0.1 eV, or by 0.3 for an early metal's d and 0.7 for a metal's p."}, "notes": ["Our DFT code projects the states on free atoms' orbitals, made orthogonal by Löwdin's method, and our own script averages over energy, so counts and shares are approximate.", "The values leave out spin–orbit coupling."], "structure": {"cell": {"a": 10.023, "c": 9.965}, "sites": [["Ba", "8g", 0.0688, 0.3157, 0.9397], ["Ba", "8g", 0.0743, 0.1706, 0.3074], ["As", "2a", 0, 0, 0], ["As", "8g", 0.1281, 0.2479, 0.6233], ["Te", "2c", 0, 0.5, 0.25]], "relaxed_in": "r²SCAN+rVV10", "starting_structure": "a guess, made by putting other elements into another crystal's structure, and relaxing or resizing it with learned potentials"}, "values": {"filled_shells": null, "shares_at_the_fermi_level_percent": null}, "ground_state": {"method": "r²SCAN+rVV10", "program": "our DFT code", "energy_above_hull_meV_per_atom": 1, "magnetic_order": "none"}, "notes_on_the_results": {"notes": ["A run for this analysis departs from the ground state's: a moment differs by 0.17 μB. So one of the two isn't converged, or they are in different states. For that reason its figures, which follow, don't count as the crystal's values. Filled states per atom, of the shells that this analysis covers, with their centre, and in brackets their mean energies around the 10% and the 90% mark: Ba 5p, 6.0 electrons at −12.96 eV (−13.41 to −12.50); As 4s, 1.8 electrons at −8.66 eV (−9.52 to −8.53); As 4p, 4.9 electrons at −0.65 eV (−1.45 to −0.14); Te 5s, 1.8 electrons at −10.23 eV (−11.63 to −10.17); Te 5p, 5.4 electrons at −2.11 eV (−2.30 to −1.02). Energies are from the Fermi level, and states are counted down to −17 eV. A shell may have gaps between its marks, and a little weight in a distant band can pull either one far out.", "A run for this analysis departs from the ground state's: a moment differs by 0.17 μB. So one of the two isn't converged, or they are in different states. For that reason its figures, which follow, don't count as the crystal's values. States at the Fermi level, per eV and per atom of each element: Ba 5d 0.262, As 4s 0.006, As 4p 1.771, Te 5s 0.006 and Te 5p 0.176. So the states there are 18% Ba 5d, 76% As 4p, 2% Te 5p and 5% in other orbitals. The d shell of Ba is wide enough to take in part of its neighbours' states, so its share can be too high. All the states, of both spins, per eV and atom: 0.835 at the Fermi level. Below it they average 1.493 over 0.3 eV and 1.374 over 1.5 eV, and above it 0.256 and 0.051. Within 1.5 eV of the Fermi level, and averaged over about 0.1 eV, that density is highest (1.79) at −0.40 eV, and stays above half of that from −1.38 to −0.03 eV. Unaveraged, it is under 0.002, as in a gap or a very light band, from about +0.29 to +1.69 eV.", "The remaining notes are on the crystal's structure and ground state.", "The ground state's Fermi level lies about 0.2 eV below a gap of about 1.4 eV, with 1 hole between them for every 14 atoms."]}, "run_times": {"this_property": ["Our DFT code, r²SCAN+rVV10 single point with density of states, 4 runs (14 atoms, 10×10×10 k-mesh for the density of states, spin-polarised): from 4.6 min (5×5×5 k-mesh) to 11 min (8×8×8 k-mesh) on 16 vCPUs (AMD EPYC), summing to 31 min.", "Of these, the runs added for the analysis of the shells (methods run: r²SCAN+rVV10) used 3.7 vCPU-hours.", "Of these, the runs added for the analysis of the Fermi level (methods run: r²SCAN+rVV10) used 4.5 vCPU-hours.", "A calculation may also rest on runs that weren't added for it."]}}